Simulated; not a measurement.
{"material": "P6/mmm YB₂(10-11) on R-3 TiNb₃O₆(11-20)", "family": "metals on semiconductors and insulators", "design": {"substrate": "TiNb3O6", "film": "YB2", "fit": 1}, "method": "One abrupt interface between two stoichiometric slabs in vacuum, at 0 K, with the film strained to the substrate. Indices are on the axes of each space group's standard setting. Each crystal was relaxed beforehand in r²SCAN+rVV10 in VASP. The learned potential PET-MAD ranked its faces and endings, and with D3 chose the arrangement, and but for magnetic metals and some other magnets set the film's thinning and inner displacements and each slab's far face, which DFT holds as they are. r²SCAN+rVV10 in our DFT code (PAW, 480 eV, dipole correction) relaxed up to 6 Å on each side of the interface, and the same atoms of each slab alone, for up to three pairs of endings. The values are those of the pair with the highest work of separation less the cost of its two cuts, which is the potential's less what the bare slabs gain in DFT. Band edges are those of the unstrained bulk crystals in HSE06, plus any spin–orbit shift from r²SCAN in VASP, lined up by the atoms' potentials in each slab's middle, and followed to the interface along any field there.", "check_against_measurements": {"summary": "The barriers were compared with published measurements on 249 pairs, whatever face was measured and with a pair's two barriers related by its measured gap, and were 0.45 eV off for electrons and 0.53 for holes (root mean square), with the largest misses on wide gaps. Their differences between two substrates under one metal beat predicting none, though for electrons only narrowly without the gaps of over 5 eV, but those between two metals on one substrate didn't: they were 0.44 eV off against 0.38, though 70% of those measured at 0.2 eV or more had the right sign. The works were compared with those of 62 pairs, mostly from liquid drops on ceramics or glass and then raised by 28% (the median by which the solid metals' calculated surface energies exceed their liquids' measured surface tensions), and were 0.76 J/m² too high on average, most of all on nitrides, SiC and diamond, and their differences were worse than predicting none (1.04 against 0.54 J/m²). The dipole is unchecked. Where two metals' barriers were calculated to differ by 0.65 eV or more, the measured difference was typically a third of that, so a ranking of metals is the calculation's, and may not hold in real contacts. The 25 electron barriers that were calculated at 0.6 eV or less, with 1.5 eV or more for holes, were 0.5 eV too low on average. About a fifth of the library was added after this comparison: most of its magnets, ordered alloys and semimetals, every crystal of over 24 atoms, and those with Pr, Nd or a noble gas. Eleven electron barriers with those metals, seven of them Cr's, were then 0.77 eV off, or 0.43 without Cr on BN, which was 2.2 eV too low. Three more were stopped unfinished.", "properties": {"electron barrier": {"bar": "missed, with an error in a change of substrate of 0.63 eV, against a bar of 0.40 and 1.31 for predicting no change", "least_change_taken_as_resolved": "0.65 eV"}, "hole barrier": {"bar": "missed, with an error in a change of substrate of 0.80 eV, against a bar of 0.40 and 1.71 for predicting no change", "least_change_taken_as_resolved": "0.8 eV"}}, "failed": {"a barrier's change between two metals on one substrate": "an error of 0.44 eV, against a bar of 0.40 and 0.38 for predicting no change", "work of separation": "an error in a change of 1.04 J/m², against a bar of 0.45 and 0.54 for predicting no change"}}, "known_limit": "Against measurements of liquid metals on crystals with a gap, this method's works of separation did worse than predicting no change. They are those of ideal, clean faces, and can be many times the measured ones, above all on diamond, SiC and nitrides.", "warnings": ["Nothing tests how far the two crystals would react in time, or whether this interface could be grown. Other faces, endings or oxygen contents can give very different values."], "caution": "Some of these results are doubtful; see the notes after them.", "substrate": {"formula": "TiNb3O6", "space_group": "R-3", "lattice_lengths_A": [7.904, 7.904, 14.392], "face": "(11-20)", "cells_in_the_ending": 1, "outer_planes_before_relaxing": "O, O at 0.3 Å, NbO at 1.1 Å, Nb₂O at 1.9 Å (the cut goes through a plane of NbO₃, and leaves it partly filled, with O)", "on_the_relaxed_bare_face": "each element's outermost atom lies at a depth of 0.0 Å for O, 0.9 Å for Nb and 2.7 Å for Ti", "hse06_gap_eV": 1.35, "r2scan_rvv10_gap_without_spin_orbit_coupling_eV": 0.72, "spin_orbit_coupling_included": true, "bare_ionisation_energy_eV": 5.55, "bare_electron_affinity_eV": 4.2}, "film": {"formula": "YB2", "space_group": "P6/mmm", "lattice_lengths_A": [3.296, 3.296, 3.86], "face": "(10-11)", "cells_in_the_ending": 1, "outer_planes_before_relaxing": "B, Y at 0.4 Å, B at 0.8 Å, B at 2.3 Å", "on_the_relaxed_bare_face": "each element's outermost atom lies at a depth of 0.0 Å for B and 0.0 Å for Y", "note": "The lattice lengths are the unstrained crystal's, and the bare levels the strained film's.", "bare_work_function_eV": 3.28}, "fit": "4 cells of YB₂(10-11) on 1 of TiNb₃O₆(11-20), with [1-210] along [1-10-1], in 65.7 Å² and 192 atoms; the film is strained by +4.9% and −1.0% in the plane and −0.5% along its normal", "values": {"electron_barrier_eV": 0.4, "hole_barrier_eV": 0.95, "work_of_separation_J_per_m2": 1.52, "shortest_distance_across_A": 1.48, "interface_dipole_eV": -1.32}, "standard_errors": {"electron_barrier_eV": 0.2, "hole_barrier_eV": 0.2, "interface_dipole_eV": 0.2}, "definitions": {"electron_barrier_eV": "The substrate's conduction edge less the Fermi level.", "hole_barrier_eV": "The Fermi level less the substrate's valence edge.", "work_of_separation_J_per_m2": "The energy to part the interface into two relaxed slabs, with the film still strained.", "shortest_distance_across_A": "The shortest distance between an atom of the substrate and one of the film.", "interface_dipole_eV": "How far joining raises the film's levels against the substrate's, from where a common vacuum level puts them.", "standard_errors": "Rough allowances for tied endings, a field in a slab, charge in r²SCAN's bands or a semimetal's gap on the k-mesh. They aren't statistical, and leave out the method's own error."}, "search": ["the learned potential PET-MAD, with D3's dispersion, relaxed 32 placings, and has a work of separation of 1.84 J/m² for this one", "TiNb₃O₆ ends, before relaxing and in one cell of its face, in O, O at 0.3 Å, NbO at 1.1 Å, Nb₂O at 1.9 Å (the cut goes through a plane of NbO₃, and leaves it partly filled, with O)", "YB₂ ends, before relaxing and in one cell of its face, in B, Y at 0.4 Å, B at 0.8 Å, B at 2.3 Å"], "other_endings": [], "bonding": "shortest distance across 1.48 Å (B–O, the film's atom first); contacts within 1.17 times their covalent radii and 0.7 Å of both atoms' shortest: B–O 1.5 per nm² at 1.48 Å, Y–O 4.6 per nm² at 2.09–2.43 Å, B–Nb 3.0 per nm² at 2.51–2.58 Å", "structure": {"cell_A": [[6.621, 0.0, 0.0], [-2.814, 9.919, 0.0], [0.0, 0.0, 51.2]], "symbols": "O O Nb O Nb O Nb O O Ti Ti O O Nb O Nb O O O Nb Nb O O O Nb O Nb O O Ti Ti O O Nb O Nb O O O Nb Nb O O O Nb O Nb O O Ti Ti O O Nb O Nb O O O Nb Nb O O O Nb O Nb O O Ti Ti O O Nb O Nb O O O Nb Nb O O O Nb O Nb O O Ti Ti O O Nb O Nb O O O Nb Nb O O O Nb O Nb O O Ti Ti O O Nb O Nb O Nb O O B Y B B Y B B Y B B Y B B Y B B Y B B Y B B Y B B Y B B Y B B Y B B Y B B Y B B Y B B Y B B Y B B Y B B Y B B Y B B Y B B Y B B Y B B Y B B Y B", "substrate_atoms": 120, "positions_from_the_learned_potential_A": [[2.51, 0.91, 6.7], [1.62, 8.69, 6.98], [-0.18, 9.09, 7.59], [5.28, 1.69, 7.87], [3.21, 1.74, 8.3], [-2.18, 9.15, 8.35], [2.32, 9.61, 8.51], [-0.49, 7.22, 8.67], [1.32, 2.23, 8.97], [4.43, 7.4, 9.5], [-0.49, 2.44, 9.43], [2.55, 7.8, 9.55], [4.14, 2.78, 9.92], [1.52, 0.35, 9.94], [6.0, 0.8, 10.31], [0.63, 8.17, 10.18], [4.38, 5.82, 10.5], [-1.42, 8.4, 10.89], [-0.23, 3.73, 10.81], [3.98, 0.87, 10.92], [4.49, 4.09, 11.61], [2.09, 1.29, 11.66], [0.54, 6.53, 11.71], [1.3, 9.05, 11.98], [-1.51, 6.7, 12.33], [2.55, 4.13, 12.31], [0.43, 4.65, 12.54], [4.38, 2.22, 12.65], [3.19, 7.09, 12.89], [2.36, 2.25, 13.24], [1.44, 7.67, 13.24], [0.61, 2.82, 13.59], [-0.58, 7.71, 13.84], [3.38, 5.27, 13.93], [1.25, 5.79, 14.18], [5.33, 3.22, 14.19], [2.5, 0.84, 14.47], [3.27, 3.38, 14.77], [1.72, 8.64, 14.82], [-0.7, 5.84, 14.88], [-0.21, 9.04, 15.56], [3.99, 6.24, 15.62], [5.25, 1.58, 15.67], [-0.6, 4.12, 15.96], [3.2, 1.74, 16.25], [-2.16, 9.09, 16.26], [2.33, 9.61, 16.51], [-0.33, 7.17, 16.6], [1.29, 2.13, 16.85], [4.27, 7.21, 17.2], [-0.46, 2.71, 17.2], [2.52, 7.78, 17.54], [4.14, 2.75, 17.79], [1.47, 0.31, 17.88], [5.96, 0.83, 18.13], [0.61, 8.18, 18.14], [4.4, 5.8, 18.43], [-1.44, 8.34, 18.73], [-0.18, 3.68, 18.78], [4.02, 0.88, 18.83], [4.51, 4.08, 19.51], [2.08, 1.28, 19.57], [0.53, 6.54, 19.62], [1.31, 9.08, 19.92], [-1.52, 6.7, 20.2], [2.56, 4.13, 20.21], [0.43, 4.65, 20.46], [4.39, 2.21, 20.55], [3.19, 7.09, 20.8], [2.36, 2.25, 21.15], [1.44, 7.67, 21.15], [0.61, 2.82, 21.5], [-0.58, 7.71, 21.74], [3.38, 5.27, 21.84], [1.25, 5.79, 22.08], [5.33, 3.22, 22.09], [2.5, 0.84, 22.38], [3.27, 3.38, 22.68], [1.72, 8.64, 22.73], [-0.7, 5.84, 22.78], [-0.21, 9.04, 23.46], [3.99, 6.24, 23.52], [5.25, 1.58, 23.57], [-0.6, 4.12, 23.87], [3.2, 1.74, 24.15], [-2.16, 9.09, 24.17], [2.33, 9.61, 24.41], [-0.33, 7.17, 24.5], [1.29, 2.13, 24.75], [4.27, 7.21, 25.1], [-0.46, 2.71, 25.1], [2.53, 7.79, 25.45], [4.14, 2.75, 25.7], [1.47, 0.3, 25.8], [5.97, 0.83, 26.04], [0.6, 8.17, 26.03], [4.41, 5.9, 26.43], [-1.43, 8.35, 26.67], [-0.17, 3.71, 26.64], [4.02, 0.85, 26.7], [4.55, 4.14, 27.39], [2.13, 1.23, 27.53], [0.55, 6.49, 27.48], [1.34, 9.05, 27.86], [-1.48, 6.74, 28.24], [2.59, 4.18, 28.12], [0.42, 4.6, 28.38], [4.41, 2.14, 28.33], [3.23, 7.13, 28.95], [2.45, 2.47, 28.92], [1.36, 7.49, 28.86], [0.65, 2.7, 29.32], [-0.29, 7.61, 29.82], [3.49, 5.24, 29.84], [1.32, 5.56, 29.97], [5.34, 3.07, 29.83], [3.31, 3.17, 30.61], [-0.55, 5.69, 30.89], [4.38, 6.94, 31.61], [-0.52, 3.64, 31.54], [1.13, 6.57, 44.5], [-0.63, 4.32, 44.49], [-0.5, 7.09, 44.09], [0.96, 3.47, 42.47], [1.08, 6.16, 42.06], [-0.66, 4.0, 41.76], [-0.63, 5.16, 40.19], [-0.49, 7.93, 39.82], [1.07, 5.74, 39.44], [1.11, 6.91, 37.92], [-0.65, 4.72, 37.53], [-0.51, 7.49, 37.16], [0.95, 3.7, 35.62], [1.09, 6.51, 35.3], [-0.67, 4.28, 34.85], [-0.62, 5.56, 33.48], [0.99, 3.31, 32.94], [0.98, 6.07, 32.85], [4.44, 6.57, 44.5], [2.68, 4.32, 44.49], [2.81, 7.09, 44.09], [4.27, 3.47, 42.47], [4.39, 6.16, 42.06], [2.65, 4.0, 41.76], [2.68, 5.16, 40.19], [2.82, 7.93, 39.82], [4.38, 5.74, 39.44], [4.42, 6.91, 37.92], [2.66, 4.72, 37.53], [2.8, 7.49, 37.17], [4.25, 3.7, 35.6], [4.4, 6.5, 35.3], [2.65, 4.3, 34.87], [2.64, 5.44, 33.41], [4.24, 3.29, 32.81], [4.35, 5.95, 32.73], [2.54, 1.61, 44.5], [-2.04, 9.28, 44.49], [0.91, 2.13, 44.09], [-0.44, 8.43, 42.47], [2.49, 1.2, 42.06], [-2.07, 8.96, 41.76], [0.78, 0.2, 40.19], [0.92, 2.97, 39.82], [2.48, 0.78, 39.44], [2.52, 1.96, 37.92], [-2.05, 9.68, 37.53], [0.9, 2.54, 37.16], [-0.47, 8.66, 35.6], [2.52, 1.53, 35.31], [-2.1, 9.16, 34.85], [0.75, 0.5, 33.27], [-0.51, 8.32, 32.78], [2.43, 0.98, 32.9], [5.85, 1.61, 44.5], [1.27, 9.28, 44.49], [4.22, 2.13, 44.09], [2.87, 8.43, 42.47], [5.8, 1.2, 42.06], [1.24, 8.96, 41.76], [4.09, 0.2, 40.19], [4.23, 2.97, 39.82], [5.79, 0.78, 39.44], [5.83, 1.96, 37.92], [1.26, 9.68, 37.53], [4.22, 2.54, 37.16], [2.83, 8.64, 35.59], [5.82, 1.55, 35.29], [1.21, 9.18, 34.87], [4.07, 0.46, 33.27], [2.85, 8.2, 32.85], [5.72, 0.88, 32.89]], "relaxed_positions_A": [[2.51, 0.91, 6.7], [1.62, 8.69, 6.98], [-0.18, 9.09, 7.59], [5.28, 1.69, 7.87], [3.21, 1.74, 8.3], [-2.18, 9.15, 8.35], [2.32, 9.61, 8.51], [-0.49, 7.22, 8.67], [1.32, 2.23, 8.97], [4.43, 7.4, 9.5], [-0.49, 2.44, 9.43], [2.55, 7.8, 9.55], [4.14, 2.78, 9.92], [1.52, 0.35, 9.94], [6.0, 0.8, 10.31], [0.63, 8.17, 10.18], [4.38, 5.82, 10.5], [-1.42, 8.4, 10.89], [-0.23, 3.73, 10.81], [3.98, 0.87, 10.92], [4.49, 4.09, 11.61], [2.09, 1.29, 11.66], [0.54, 6.53, 11.71], [1.3, 9.05, 11.98], [-1.51, 6.7, 12.33], [2.55, 4.13, 12.31], [0.43, 4.65, 12.54], [4.38, 2.22, 12.65], [3.19, 7.09, 12.89], [2.36, 2.25, 13.24], [1.44, 7.67, 13.24], [0.61, 2.82, 13.59], [-0.58, 7.71, 13.84], [3.38, 5.27, 13.93], [1.25, 5.79, 14.18], [5.33, 3.22, 14.19], [2.5, 0.84, 14.47], [3.27, 3.38, 14.77], [1.72, 8.64, 14.82], [-0.7, 5.84, 14.88], [-0.21, 9.04, 15.56], [3.99, 6.24, 15.62], [5.25, 1.58, 15.67], [-0.6, 4.12, 15.96], [3.2, 1.74, 16.25], [-2.16, 9.09, 16.26], [2.33, 9.61, 16.51], [-0.33, 7.17, 16.6], [1.29, 2.13, 16.85], [4.27, 7.21, 17.2], [-0.46, 2.71, 17.2], [2.52, 7.78, 17.54], [4.14, 2.75, 17.79], [1.47, 0.31, 17.88], [5.96, 0.83, 18.13], [0.61, 8.18, 18.14], [4.4, 5.8, 18.43], [-1.44, 8.34, 18.73], [-0.18, 3.68, 18.78], [4.02, 0.88, 18.83], [4.51, 4.08, 19.51], [2.08, 1.28, 19.57], [0.53, 6.54, 19.62], [1.31, 9.08, 19.92], [-1.52, 6.7, 20.2], [2.56, 4.13, 20.21], [0.43, 4.65, 20.46], [4.39, 2.21, 20.55], [3.19, 7.09, 20.8], [2.36, 2.25, 21.15], [1.44, 7.67, 21.15], [0.61, 2.82, 21.5], [-0.58, 7.71, 21.74], [3.38, 5.27, 21.84], [1.25, 5.79, 22.08], [5.33, 3.22, 22.09], [2.5, 0.84, 22.38], [3.27, 3.38, 22.68], [1.72, 8.64, 22.73], [-0.7, 5.84, 22.78], [-0.21, 9.04, 23.46], [3.99, 6.24, 23.52], [5.25, 1.58, 23.57], [-0.6, 4.12, 23.87], [3.2, 1.74, 24.15], [-2.16, 9.09, 24.17], [2.33, 9.61, 24.41], [-0.33, 7.17, 24.5], [1.29, 2.13, 24.75], [4.27, 7.21, 25.1], [-0.46, 2.71, 25.1], [2.52, 7.79, 25.45], [4.13, 2.75, 25.7], [1.47, 0.3, 25.8], [5.97, 0.83, 26.03], [0.6, 8.17, 26.03], [4.39, 5.89, 26.43], [-1.43, 8.35, 26.66], [-0.2, 3.71, 26.65], [4.02, 0.86, 26.71], [4.52, 4.14, 27.4], [2.13, 1.23, 27.52], [0.56, 6.52, 27.51], [1.34, 9.07, 27.85], [-1.5, 6.72, 28.25], [2.57, 4.17, 28.14], [0.42, 4.63, 28.37], [4.39, 2.17, 28.35], [3.23, 7.12, 28.96], [2.42, 2.46, 28.92], [1.37, 7.54, 28.9], [0.62, 2.71, 29.28], [-0.3, 7.62, 29.8], [3.48, 5.24, 29.91], [1.32, 5.58, 29.93], [5.34, 3.1, 29.85], [3.31, 3.13, 30.6], [-0.54, 5.69, 30.86], [4.36, 6.9, 31.53], [-0.48, 3.65, 31.52], [1.13, 6.64, 44.47], [-0.64, 4.39, 44.46], [-0.51, 7.16, 44.06], [0.96, 3.54, 42.44], [1.08, 6.23, 42.03], [-0.67, 4.07, 41.73], [-0.63, 5.24, 40.16], [-0.49, 8.0, 39.79], [1.06, 5.81, 39.41], [1.11, 6.99, 37.88], [-0.65, 4.8, 37.5], [-0.51, 7.56, 37.13], [0.95, 3.76, 35.61], [1.09, 6.56, 35.27], [-0.68, 4.32, 34.84], [-0.61, 5.58, 33.44], [1.02, 3.38, 32.96], [0.99, 6.1, 32.81], [4.44, 6.64, 44.47], [2.67, 4.39, 44.46], [2.8, 7.16, 44.06], [4.27, 3.54, 42.44], [4.39, 6.23, 42.03], [2.64, 4.07, 41.73], [2.68, 5.24, 40.16], [2.82, 8.0, 39.79], [4.38, 5.81, 39.41], [4.42, 6.99, 37.88], [2.66, 4.8, 37.5], [2.81, 7.56, 37.14], [4.26, 3.75, 35.59], [4.39, 6.54, 35.25], [2.67, 4.35, 34.86], [2.65, 5.48, 33.37], [4.26, 3.33, 32.82], [4.32, 5.96, 32.67], [2.53, 1.68, 44.47], [-2.05, 9.35, 44.46], [0.9, 2.2, 44.06], [-0.45, 8.5, 42.44], [2.48, 1.27, 42.03], [-2.07, 9.03, 41.73], [0.78, 0.28, 40.16], [0.92, 3.04, 39.79], [2.47, 0.86, 39.41], [2.51, 2.03, 37.88], [-2.06, 9.76, 37.5], [0.9, 2.6, 37.13], [-0.47, 8.72, 35.58], [2.52, 1.61, 35.29], [-2.1, 9.19, 34.83], [0.76, 0.53, 33.29], [-0.52, 8.31, 32.73], [2.43, 0.98, 32.91], [5.84, 1.68, 44.47], [1.27, 9.35, 44.46], [4.21, 2.2, 44.06], [2.86, 8.5, 42.44], [5.79, 1.27, 42.03], [1.24, 9.03, 41.73], [4.09, 0.28, 40.16], [4.23, 3.04, 39.79], [5.78, 0.86, 39.41], [5.82, 2.03, 37.88], [1.25, 9.76, 37.5], [4.22, 2.6, 37.13], [2.84, 8.7, 35.57], [5.82, 1.61, 35.27], [1.21, 9.23, 34.84], [4.08, 0.47, 33.28], [2.83, 8.19, 32.8], [5.73, 0.89, 32.9]], "largest_force_eV_per_A": 0.049}, "notes_on_the_results": {"warnings": ["TiNb₃O₆'s bare levels, and so the dipole, are those of its partly filled plane, and may be far from a real surface's. So may the line-up, where the crystals hardly bond.", "The Fermi level has reached r²SCAN's own conduction band, whose carriers hold it back, so the barriers are less sure. The edges are read just behind the relaxed atoms."]}, "run_times": ["structure search with the learned potential PET-MAD and D3 (192 atoms): 341 s on 16 vCPUs (AMD EPYC).", "r²SCAN+rVV10 potentials and edges of a bulk crystal in our DFT code (20 atoms): 7 s on 16 vCPUs (AMD EPYC).", "HSE06 band edges of a bulk crystal in our DFT code (20 atoms): 40 s on 60 vCPUs (AMD EPYC).", "r²SCAN+rVV10 relaxation of a slab in our DFT code, 3 runs (72 to 192 atoms): 137 to 838 s each on 16 vCPUs (AMD EPYC, Intel Xeon).", "r²SCAN+rVV10 single point of a slab in our DFT code (192 atoms): 316 s on 60 vCPUs (Intel Xeon).", "r²SCAN+rVV10 single point of a slab in our DFT code, 2 runs (72 to 120 atoms): 59 to 212 s each on 16 vCPUs (AMD EPYC)."]}